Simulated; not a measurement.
{"property": "how strain changes a point defect's energies", "host": "crystalline InGaZnO4 with Ga and Zn ordered", "formula": "InGaZnO4", "defect": "vanadium on a site of Ga", "symbol": "V_Ga", "method": "Plane-wave PAW DFT, in a supercell of 168 sites with one k-point away from Γ, Gaussian smearing of 0.01 eV and no symmetry, at 0 K and without vibrations, dispersion or spin–orbit coupling. Each charge starts from its own lowest site, structure and spin, which a search of many sites, rebonded shapes and random moves had found in r²SCAN and HSE06, without strain. HSE06 relaxed the atoms to 0.005 eV/Å without strain, and to 0.01 at each strain of the series. DD-r²SCAN and r²SCAN each moved the atoms again, without strain. Each method has its own lattice and elastic constants, and its cutoff's middle is 510 eV in HSE06, 570 eV in DD-r²SCAN and 570 eV in r²SCAN. DD-r²SCAN is a dielectric-dependent global hybrid on r²SCAN, whose 24.7% of exact exchange is the inverse of r²SCAN's optical permittivity. Each relaxed cell was searched for lower electronic states, with an open shell's net spin held. A strained one starts from the unstrained structure and magnetic order, so another form may come lower under strain. Dipoles come from the stress less the perfect supercell's, averaged over the defect's own symmetry. Charged formation energies have Kumagai and Oba's correction, with r²SCAN's static permittivity and its slope in the strain. Their dipoles take the band edge's own slope, in place of the program's estimated offset.", "known_error": "Against measurements, and as a share of their mean size, HSE06 missed the volumes of 12 dopants in Si, Ge, GaAs and diamond by 20% on average, the pressure shifts of 16 levels in Si, Ge, GaAs and InP by 19%, and the traceless dipoles of 6 defects in Si and diamond by 26%, with every clear sign right. Most of those levels' shifts are largely the band's own. No other host was checked, and so no oxide or nitride.", "definitions": "Strain and stress are positive in tension. The conventional cell's a lies along x and its b in the plane of x and y, and tensors are listed as xx, yy, zz, yz, xz and xy. The elastic dipole is minus the formation energy's slope in the strain, with the atoms' chemical potentials fixed. The relaxation volume is that energy's slope in the pressure, where 1 Å³ is 6.24 meV/GPa. It's the crystal's change of volume at a fixed number of sites. An atom's listed neighbours are only its nearest, and may leave out bonds that are over about a tenth longer. A charged defect's values depend on where its electrons go, and have the Fermi level tied to the valence band's top unless they name the conduction band. Where a strain splits either edge, dipoles and slopes take its mean, while the series takes the highest valence state and the lowest conduction one. Under biaxial strain the crystal is a film on the named plane with a free face, and under uniaxial stress a bar along the named direction with free sides, both by linear elasticity. The values hold only for the printed form and its copies under the host's symmetry. Any form on an unlike site or along an unlike bond wasn't strained, though it can lie close in energy and have slopes of the other sign.", "notes": ["All the methods share a supercell and k-point that needn't have the host's symmetry. Where an unpaired electron has nearly equal orbitals to choose from, that can pick one or turn the dipole."], "host_crystal": {"space_group": "P2/m", "a_b_c_Å": {"HSE06": [5.751, 3.292, 8.862], "DD-r²SCAN": [5.718, 3.272, 8.774], "r²SCAN": [5.758, 3.296, 8.828]}, "β_in_HSE06_degrees": 103.1, "volume_per_atom_Å3": {"HSE06": 11.67, "DD-r²SCAN": 11.42, "r²SCAN": 11.65}, "bulk_modulus_GPa": {"HSE06": 171, "DD-r²SCAN": 189, "r²SCAN": 176}, "elastic_constants_in_HSE06_GPa": {"C11": 278, "C12": 146, "C13": 133, "C15": 8, "C22": 283, "C23": 132, "C25": -10, "C33": 206, "C35": 2, "C44": 73, "C46": -11, "C55": 71, "C66": 66}, "band_gap_eV": {"HSE06": 3.03, "DD-r²SCAN": 4.2, "r²SCAN": 1.79}, "gap_under_pressure_meV_per_GPa": {"HSE06": 23.1, "DD-r²SCAN": 23.0, "r²SCAN": 19.7}, "dipole_to_add_per_unit_charge_for_the_conduction_band_in_HSE06_eV": [6.1, 8.3, 1.0, 0.0, 0.0, 0.0]}, "states": [{"charge": 2, "net_spin_μB": 0, "structure_in_HSE06": {"point_group_within_0.1_Å": "m", "in_words": "One V has 4 O at 1.68 to 1.75 Å and 1 O at 2.28 Å, and lies 0.16 Å from a site of Ga, which in the perfect crystal has 5 neighbours at a mean 1.95 Å. The host's other largest moves are O by 0.32 Å.", "nearest_atoms_Å": ["V 0.00 0.00 0.00", "O -1.67 0.00 -0.20", "O 0.05 0.00 1.75", "O 0.82 1.52 -0.26", "O 0.82 -1.52 -0.26", "O -0.05 0.00 -2.28"]}, "Bader_charges_and_volumes_in_HSE06": "V +2.37 e and 6.9 Å³; the perfect host's Ga +1.99 e and 8.0 Å³; the perfect host's In +1.98 e and 11.6 Å³; the perfect host's O -1.33 e and 13.1 Å³; the perfect host's Zn +1.35 e and 9.8 Å³", "elastic_dipole_eV": {"HSE06": [3.3, -0.6, 11.2, 0.0, 0.5, 0.0], "DD-r²SCAN": [3.4, -0.5, 12.0, 0.0, 0.3, 0.0], "r²SCAN": [3.6, 0.3, 12.5, 0.0, -0.1, 0.0]}, "relaxation_volume_Å3": {"HSE06": 6.1, "DD-r²SCAN": 5.6, "r²SCAN": 6.3}, "relaxation_volume_with_the_Fermi_level_at_the_conduction_band_Å3": {"HSE06": 13.5, "DD-r²SCAN": 13.0, "r²SCAN": 12.6}, "slopes_of_the_formation_energy": {"meV_per_%_of_biaxial_strain": {"(0 0 1)": {"HSE06": 118, "DD-r²SCAN": 119, "r²SCAN": 115}}, "meV_per_%_of_strain_under_uniaxial_stress": {"[1 0 0]": {"HSE06": 16, "DD-r²SCAN": 13, "r²SCAN": 16}}}}, {"charge": 1, "net_spin_μB": 1, "structure_in_HSE06": {"point_group_within_0.04_Å": "m", "in_words": "One V has 1 O at 1.70 Å, 3 O at 1.86 to 1.92 Å and 1 O at 2.12 Å, and lies on a site of Ga, which in the perfect crystal has 5 neighbours at a mean 1.95 Å. The largest moments, in μB, are 0.93 on V.", "nearest_atoms_Å": ["V 0.00 0.00 0.00", "O -1.70 0.00 -0.07", "O 0.93 1.60 -0.17", "O 0.93 -1.60 -0.17", "O 0.10 0.00 1.92", "O -0.02 0.00 -2.12"]}, "Bader_charges_and_volumes_in_HSE06": "V +2.21 e and 7.6 Å³", "elastic_dipole_eV": {"HSE06": [0.8, -1.3, 5.6, 0.0, 0.6, 0.0], "DD-r²SCAN": [1.1, -1.0, 6.5, 0.0, 0.5, 0.0], "r²SCAN": [1.3, -0.6, 6.7, 0.0, 0.4, 0.0]}, "relaxation_volume_Å3": {"HSE06": 2.6, "DD-r²SCAN": 2.7, "r²SCAN": 3.0}, "relaxation_volume_with_the_Fermi_level_at_the_conduction_band_Å3": {"HSE06": 6.3, "DD-r²SCAN": 6.4, "r²SCAN": 6.2}, "slopes_of_the_formation_energy": {"meV_per_%_of_biaxial_strain": {"(0 0 1)": {"HSE06": 77, "DD-r²SCAN": 78, "r²SCAN": 75}}, "meV_per_%_of_strain_under_uniaxial_stress": {"[1 0 0]": {"HSE06": 14, "DD-r²SCAN": 12, "r²SCAN": 13}}}}, {"charge": 0, "net_spin_μB": 2, "structure_in_HSE06": {"point_group_within_0.04_Å": "m", "in_words": "One V has 5 O at 1.89 to 2.14 Å, and lies on a site of Ga, which in the perfect crystal has 5 neighbours at a mean 1.95 Å. The largest moments, in μB, are 1.80 on V.", "nearest_atoms_Å": ["V 0.00 0.00 0.00", "O -1.86 0.00 -0.31", "O 0.92 1.69 -0.20", "O 0.92 -1.69 -0.20", "O 0.00 0.00 2.00", "O -0.02 0.00 -2.14"]}, "Bader_charges_and_volumes_in_HSE06": "V +1.95 e and 8.8 Å³", "elastic_dipole_eV": {"HSE06": [1.4, 2.4, 1.7, 0.0, 0.2, 0.0], "DD-r²SCAN": [1.9, 3.0, 2.4, 0.0, 0.2, 0.0], "r²SCAN": [1.3, 2.4, 2.0, 0.0, 0.3, 0.0]}, "relaxation_volume_Å3": {"HSE06": 1.7, "DD-r²SCAN": 2.1, "r²SCAN": 1.8}, "slopes_of_the_formation_energy": {"meV_per_%_of_biaxial_strain": {"(0 0 1)": {"HSE06": -16, "DD-r²SCAN": -19, "r²SCAN": -13}}, "meV_per_%_of_strain_under_uniaxial_stress": {"[1 0 0]": {"HSE06": 1, "DD-r²SCAN": 1, "r²SCAN": 3}}}}], "levels": [{"transition": "(+2/+1)", "above_the_valence_band_eV": {"HSE06": 1.54, "DD-r²SCAN": 1.78, "r²SCAN": 1.08}, "growth_of_its_distance_from_the_valence_band_meV_per_GPa": {"HSE06": -22, "DD-r²SCAN": -18, "r²SCAN": -21}, "growth_of_its_distance_from_the_conduction_band_meV_per_GPa": {"HSE06": 45, "DD-r²SCAN": 41, "r²SCAN": 40}}, {"transition": "(+1/0)", "notes": ["In r²SCAN it lies outside the gap."], "above_the_valence_band_eV": {"HSE06": 2.55, "DD-r²SCAN": 2.83, "r²SCAN": 1.92}, "growth_of_its_distance_from_the_valence_band_meV_per_GPa": {"HSE06": -6, "DD-r²SCAN": -4, "r²SCAN": -8}, "growth_of_its_distance_from_the_conduction_band_meV_per_GPa": {"HSE06": 29, "DD-r²SCAN": 27, "r²SCAN": 27}}], "agreement_of_the_methods": "Each of the defect's volumes and slopes has 3 methods. Of the 14 that aren't close to zero, they agree on every sign, and their range is a median 11% of the largest size. They agree on the order of the charges' volumes.", "series_in_HSE06": {"hydrostatic_pressure": {"volume_change_%": [-1.5, 0.0, 1.5], "pressure_GPa": [2.68, 0.0, -2.45], "band_gap_eV": [3.092, 3.032, 2.974], "charge_+2": {"change_in_formation_energy_meV": [96, 0, -98], "the_same_at_the_conduction_band_meV": [215, 0, -215], "mean_distance_from_V_to_its_4_nearest_O_Å": [1.731, 1.733, 1.734]}, "charge_+1": {"change_in_formation_energy_meV": [43, 0, -40], "the_same_at_the_conduction_band_meV": [102, 0, -98], "mean_distance_from_V_to_its_3_nearest_O_Å": [1.801, 1.806, 1.81]}, "charge_0": {"change_in_formation_energy_meV": [28, 0, -26], "mean_distance_from_V_to_its_4_nearest_O_Å": [1.928, 1.936, 1.945]}, "(+2/+1)_above_the_valence_band_eV": [1.486, 1.539, 1.597], "(+1/0)_above_the_valence_band_eV": [2.531, 2.546, 2.56]}, "biaxial_strain_on_(0 0 1)": {"strain_%": [-2.0, -1.0, 0.0, 1.0, 2.0], "stress_GPa": [-5.47, -2.64, 0.0, 2.47, 4.77], "volume_change_per_unit_strain": 0.71, "band_gap_eV": [3.303, 3.166, 3.032, 2.904, 2.783], "rise_of_the_valence_top_beyond_its_mean_slope_meV": [0, 0, 0, -1, -5], "charge_+2": {"change_in_formation_energy_meV": [-224, -112, 0, 106, 205], "the_same_at_the_conduction_band_meV": [317, 155, 0, -151, -294], "mean_distance_from_V_to_its_4_nearest_O_Å": [1.725, 1.729, 1.733, 1.736, 1.738]}, "charge_+1": {"change_in_formation_energy_meV": [-141, -73, 0, 74, 146], "the_same_at_the_conduction_band_meV": [129, 60, 0, -54, -103], "mean_distance_from_V_to_its_3_nearest_O_Å": [1.791, 1.799, 1.806, 1.813, 1.82]}, "charge_0": {"change_in_formation_energy_meV": [46, 20, 0, -12, -18], "mean_distance_from_V_to_its_4_nearest_O_Å": [1.927, 1.932, 1.936, 1.941, 1.945]}, "(+2/+1)_above_the_valence_band_eV": [1.622, 1.578, 1.539, 1.507, 1.48], "(+1/0)_above_the_valence_band_eV": [2.733, 2.639, 2.546, 2.459, 2.382]}, "uniaxial_stress_along_[1 0 0]": {"strain_%": [-1.0, 0.0, 1.0], "stress_GPa": [-1.73, 0.0, 1.7], "volume_change_per_unit_strain": 0.24, "band_gap_eV": [3.063, 3.032, 3.002], "charge_+2": {"change_in_formation_energy_meV": [-16, 0, 12], "the_same_at_the_conduction_band_meV": [45, 0, -49], "mean_distance_from_V_to_its_4_nearest_O_Å": [1.732, 1.733, 1.733]}, "charge_+1": {"change_in_formation_energy_meV": [-14, 0, 12], "the_same_at_the_conduction_band_meV": [17, 0, -18], "mean_distance_from_V_to_its_3_nearest_O_Å": [1.804, 1.806, 1.807]}, "charge_0": {"change_in_formation_energy_meV": [-2, 0, 2], "mean_distance_from_V_to_its_4_nearest_O_Å": [1.935, 1.936, 1.937]}, "(+2/+1)_above_the_valence_band_eV": [1.541, 1.539, 1.539], "(+1/0)_above_the_valence_band_eV": [2.558, 2.546, 2.535]}}, "run_times": ["HSE06 relaxation and search for lower states of the perfect supercell, in the DFT code (168 atoms): 39 s on one H100.", "HSE06 relaxation and search for lower states, in the DFT code, 3 runs (168 atoms): 40 to 53 s each on one H200.", "HSE06 relaxations and searches for lower states under strain of the perfect supercell, in the DFT code, 3 runs (168 atoms): 62 to 110 s each on one H200.", "HSE06 relaxations and searches for lower states under strain, in the DFT code, 2 runs (168 atoms): 244 to 297 s each on one H200.", "HSE06 relaxations and searches for lower states under strain, in the DFT code (168 atoms): 280 s on one H100.", "DD-r²SCAN relaxation and search for lower states of the perfect supercell, in the DFT code (168 atoms): 48 s on one H200.", "DD-r²SCAN relaxation and search for lower states, in the DFT code, 3 runs (168 atoms): 50 to 77 s each on one H200.", "r²SCAN relaxation and search for lower states of the perfect supercell, in the DFT code (168 atoms): 88 s on 16 vCPUs (AMD EPYC).", "r²SCAN relaxation and search for lower states, in the DFT code, 3 runs (168 atoms): 168 to 282 s each on 16 vCPUs (AMD EPYC)."]}